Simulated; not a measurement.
{"material": "amorphous Si₅₀Al₂₄Sc₁₇Y₉ oxynitride with 29% N", "family": "silicate, aluminate and oxynitride glasses", "design": {"Al": 24, "Mg": 0, "Sr": 0, "La": 0, "Y": 9, "Sc": 17, "Ta": 0, "Ti": 0, "nitrogen": 29}, "nominal_atomic_percent": {"Si": 19.77, "Al": 9.49, "Sc": 6.72, "Y": 3.56, "O": 42.92, "N": 17.53}, "method": "One small cell of this glass, which a learned potential quenched from the melt. r²SCAN in the DFT code relaxed the atoms without spin, in a cell whose volume the potential had set, and HSE06 was run on the result. A gap lies between a cell's highest filled and lowest empty levels at Γ, so tail and defect states count. The formation energy is from the elements' crystals and O₂ and N₂ molecules, with no correction. The quench is many orders of magnitude faster than any real melt's, and the glass has no hydrogen or pores, so a deposited film may be denser or lighter. This composition may crystallise, unmix or lose nitrogen when it is really melted.", "check_against_measurements": "None of these values has been checked against measurements.", "atoms_in_the_cell": {"Al": 8, "N": 14, "O": 35, "Sc": 5, "Si": 16, "Y": 3}, "shows_crystalline_order": false, "formation_energy_ev_per_atom": -2.552, "r2scan_gap_ev": 3.73, "hse06_gap_ev": 4.895, "relaxation": {"converged": true, "steps": 8, "energy_change_ev": -0.145, "largest_force_left_ev_per_angstrom": 0.026}, "structure_from_the_learned_potential": {"cubic_cell_side_angstrom": 10.004, "positions_angstrom": {"Al": [[9.53, 8.207, 6.343], [3.879, 0.593, 1.937], [6.021, 8.332, 0.851], [8.968, 9.328, 0.596], [8.322, 8.187, 3.444], [2.544, 2.46, 3.959], [9.707, 3.777, 8.481], [0.362, 7.16, 9.43]], "N": [[8.953, 0.035, 6.398], [2.848, 0.718, 0.377], [1.882, 8.03, 3.541], [3.463, 8.47, 8.615], [7.784, 9.943, 3.912], [1.239, 3.104, 9.55], [9.242, 7.148, 4.766], [5.891, 4.094, 7.993], [1.57, 8.15, 0.529], [2.943, 0.731, 3.46], [1.717, 5.408, 4.864], [2.867, 4.691, 7.651], [4.596, 5.864, 2.578], [5.986, 4.203, 0.888]], "O": [[4.327, 8.915, 1.248], [0.224, 4.403, 6.864], [2.903, 9.678, 5.708], [0.934, 6.11, 2.222], [3.306, 5.015, 0.364], [8.225, 4.17, 9.55], [9.569, 8.53, 2.201], [7.285, 9.669, 1.259], [9.281, 2.258, 4.291], [5.712, 6.65, 0.295], [4.964, 6.588, 7.46], [6.076, 8.755, 9.124], [1.299, 7.802, 6.014], [2.144, 2.864, 5.621], [5.138, 8.1, 4.209], [8.765, 7.391, 0.18], [8.954, 2.291, 7.875], [1.509, 3.288, 2.792], [7.244, 3.595, 5.395], [8.422, 4.744, 2.65], [6.472, 1.911, 9.382], [7.49, 2.193, 2.248], [3.943, 3.338, 3.362], [6.914, 7.453, 2.412], [5.451, 0.855, 2.754], [5.563, 9.117, 6.852], [0.128, 8.097, 7.998], [5.827, 1.696, 6.457], [8.522, 9.962, 8.964], [1.028, 0.688, 8.34], [0.505, 0.009, 4.449], [4.79, 4.273, 5.861], [0.793, 5.488, 9.242], [6.662, 5.8, 4.303], [0.07, 0.937, 0.792]], "Sc": [[2.599, 5.024, 2.937], [7.78, 5.759, 0.978], [8.565, 4.985, 4.674], [2.013, 9.066, 7.369], [6.676, 0.475, 8.06]], "Si": [[5.684, 6.804, 3.493], [1.043, 7.716, 2.084], [1.389, 1.429, 9.878], [3.018, 8.992, 0.149], [6.046, 3.311, 6.44], [9.419, 0.771, 7.865], [2.16, 4.539, 9.233], [5.004, 8.123, 8.014], [6.606, 3.507, 9.459], [1.755, 4.329, 6.219], [4.833, 5.435, 0.951], [2.055, 9.589, 4.277], [7.06, 0.689, 2.546], [9.078, 0.752, 4.788], [1.06, 6.937, 4.658], [4.546, 5.019, 7.333]], "Y": [[5.01, 0.061, 4.978], [9.575, 2.88, 2.115], [5.996, 3.76, 3.227]]}}, "structure_relaxed_by_dft": {"cubic_cell_side_angstrom": 10.004, "positions_angstrom": {"Al": [[9.538, 8.209, 6.339], [3.889, 0.59, 1.946], [6.035, 8.34, 0.838], [8.99, 9.344, 0.589], [8.337, 8.203, 3.442], [2.548, 2.43, 3.977], [9.715, 3.762, 8.504], [0.361, 7.156, 9.432]], "N": [[9.016, 0.044, 6.378], [2.835, 0.718, 0.411], [1.892, 7.986, 3.546], [3.455, 8.494, 8.6], [7.81, 9.955, 3.894], [1.244, 3.109, 9.582], [9.237, 7.157, 4.761], [5.886, 4.079, 8.002], [1.563, 8.159, 0.524], [2.982, 0.702, 3.486], [1.716, 5.384, 4.867], [2.863, 4.679, 7.645], [4.605, 5.846, 2.58], [5.993, 4.214, 0.872]], "O": [[4.326, 8.908, 1.24], [0.229, 4.393, 6.896], [2.871, 9.642, 5.717], [0.943, 6.079, 2.161], [3.334, 5.043, 0.323], [8.228, 4.162, 9.564], [9.585, 8.514, 2.2], [7.292, 9.668, 1.258], [9.309, 2.276, 4.279], [5.739, 6.65, 0.291], [4.961, 6.585, 7.471], [6.062, 8.761, 9.109], [1.282, 7.781, 6.033], [2.13, 2.843, 5.634], [5.094, 8.12, 4.181], [8.758, 7.386, 0.172], [8.95, 2.282, 7.894], [1.535, 3.271, 2.796], [7.263, 3.625, 5.403], [8.383, 4.787, 2.647], [6.475, 1.896, 9.389], [7.501, 2.201, 2.251], [3.953, 3.321, 3.416], [6.912, 7.453, 2.42], [5.463, 0.848, 2.749], [5.546, 9.115, 6.833], [0.104, 8.072, 7.999], [5.852, 1.712, 6.441], [8.523, 9.95, 8.948], [1.022, 0.678, 8.377], [0.522, 0.028, 4.367], [4.807, 4.292, 5.865], [0.803, 5.488, 9.252], [6.616, 5.842, 4.354], [0.063, 0.947, 0.812]], "Sc": [[2.576, 4.992, 2.953], [7.755, 5.751, 0.95], [8.475, 5.051, 4.665], [1.983, 9.07, 7.375], [6.66, 0.489, 8.056]], "Si": [[5.668, 6.829, 3.484], [1.056, 7.688, 2.082], [1.383, 1.432, 9.897], [3.016, 9.002, 0.143], [6.058, 3.328, 6.438], [9.424, 0.769, 7.863], [2.168, 4.545, 9.233], [4.992, 8.129, 7.995], [6.608, 3.494, 9.458], [1.737, 4.304, 6.226], [4.837, 5.446, 0.947], [2.055, 9.557, 4.266], [7.072, 0.702, 2.537], [9.116, 0.763, 4.762], [1.072, 6.918, 4.681], [4.542, 5.01, 7.336]], "Y": [[4.969, 0.077, 4.973], [9.577, 2.91, 2.136], [5.981, 3.781, 3.21]]}}, "run_times": ["a learned potential's quench at 7 K/ps in LAMMPS, 4 melts to a run, 4 runs (402 atoms): 4,419 to 4,639 s each on 4 vCPUs (AMD EPYC).", "a learned potential's quench of 6 small cells in LAMMPS (81 atoms): 243 s on 4 vCPUs (AMD EPYC).", "r²SCAN relaxation, 6 runs (81 to 83 atoms): 30 to 93 s each on 16 vCPUs (Intel Xeon).", "r²SCAN single point, 6 runs (81 to 83 atoms): 9 to 15 s each on 16 vCPUs (Intel Xeon).", "HSE06 single point, 6 runs (81 to 83 atoms): 21 to 41 s each on 16 vCPUs (Intel Xeon)."]}